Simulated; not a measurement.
{"formula": "Pd8Au2As", "space_group": "P4/mmm", "property": "Bader charges", "method": {"name": "r²SCAN, with Bader's analysis of the density", "program": "our DFT code", "known_error": "In our tests on over 100 crystals, our DFT code's and VASP's mean charges of an element differed by 0.01 e in the median, and by about 0.3 e at most, in perchlorates, where our DFT code's match a calculation with all the electrons."}, "notes": ["Sites are numbered by element in the order of the structure's list, and are given only where an element's atoms differ by 0.05 e or more.", "A Bader charge is not an oxidation state: in a salt it's usually smaller, and in an alloy it also counts how the atoms share the space.", "Our own script averages the atoms' charges, and gives any maximum of the density on a bond between two like atoms of a non-metal or metalloid to those atoms.", "Electrons between the atoms, as in an electride, count as an atom's unless the density has a maximum there.", "The values leave out spin–orbit coupling."], "structure": {"cell": {"a": 3.983, "c": 10.956}, "sites": [["Pd", "2e", 0, 0.5, 0.5], ["Pd", "2g", 0, 0, 0.3183], ["Pd", "4i", 0, 0.5, 0.1347], ["Au", "2h", 0.5, 0.5, 0.3206], ["As", "1a", 0, 0, 0]], "relaxed_in": "r²SCAN", "starting_structure": "a guess, made by putting other elements into another crystal's structure, and relaxing or resizing it with learned potentials"}, "values": {"mean_charges_e": {"Pd": 0.0, "Au": -0.16, "As": 0.28}, "charges_of_unlike_sites_e": {"Pd1": 0.04, "Pd2": 0.0, "Pd3": -0.01}, "mean_basin_volumes_Å3": {"Pd": 15.6, "Au": 17.5, "As": 13.6}}, "ground_state": {"method": "r²SCAN", "program": "our DFT code", "energy_above_hull_meV_per_atom": 0, "magnetic_order": "none"}, "run_times": {"this_property": ["Our DFT code, r²SCAN single point with Bader charges (11 atoms, 486 k-points): 32 s on 4 vCPUs (AMD EPYC)."]}}